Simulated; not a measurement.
{"material": "Im-3m Ra(111) on Pmn2₁ Cu₂HgSiS₄(010)", "family": "metals on semiconductors and insulators", "design": {"substrate": "Cu2HgSiS4", "film": "Ra", "fit": 1}, "method": "One abrupt interface between two stoichiometric slabs in vacuum, at 0 K, with the film strained to the substrate. Indices are on the axes of each space group's standard setting. Each crystal was relaxed beforehand in r²SCAN+rVV10 in VASP. The learned potential PET-MAD ranked its faces and endings, and with D3 chose the arrangement, and but for magnetic metals and some other magnets set the film's thinning and inner displacements and each slab's far face, which DFT holds as they are. r²SCAN+rVV10 in our DFT code (PAW, 480 eV, dipole correction) relaxed up to 6 Å on each side of the interface, and the same atoms of each slab alone, for up to three pairs of endings. The values are those of the pair with the highest work of separation less the cost of its two cuts, which is the potential's less what the bare slabs gain in DFT. Band edges are those of the unstrained bulk crystals in HSE06, plus any spin–orbit shift from r²SCAN in VASP, lined up by the atoms' potentials in each slab's middle, and followed to the interface along any field there.", "check_against_measurements": {"summary": "The barriers were compared with published measurements on 249 pairs, whatever face was measured and with a pair's two barriers related by its measured gap, and were 0.45 eV off for electrons and 0.53 for holes (root mean square), with the largest misses on wide gaps. Their differences between two substrates under one metal beat predicting none, though for electrons only narrowly without the gaps of over 5 eV, but those between two metals on one substrate didn't: they were 0.44 eV off against 0.38, though 70% of those measured at 0.2 eV or more had the right sign. The works were compared with those of 62 pairs, mostly from liquid drops on ceramics or glass and then raised by 28% (the median by which the solid metals' calculated surface energies exceed their liquids' measured surface tensions), and were 0.76 J/m² too high on average, most of all on nitrides, SiC and diamond, and their differences were worse than predicting none (1.04 against 0.54 J/m²). The dipole is unchecked. Where two metals' barriers were calculated to differ by 0.65 eV or more, the measured difference was typically a third of that, so a ranking of metals is the calculation's, and may not hold in real contacts. The 25 electron barriers that were calculated at 0.6 eV or less, with 1.5 eV or more for holes, were 0.5 eV too low on average. About a fifth of the library was added after this comparison: most of its magnets, ordered alloys and semimetals, every crystal of over 24 atoms, and those with Pr, Nd or a noble gas. Eleven electron barriers with those metals, seven of them Cr's, were then 0.77 eV off, or 0.43 without Cr on BN, which was 2.2 eV too low. Three more were stopped unfinished.", "properties": {"electron barrier": {"bar": "missed, with an error in a change of substrate of 0.63 eV, against a bar of 0.40 and 1.31 for predicting no change", "least_change_taken_as_resolved": "0.65 eV"}, "hole barrier": {"bar": "missed, with an error in a change of substrate of 0.80 eV, against a bar of 0.40 and 1.71 for predicting no change", "least_change_taken_as_resolved": "0.8 eV"}}, "failed": {"a barrier's change between two metals on one substrate": "an error of 0.44 eV, against a bar of 0.40 and 0.38 for predicting no change", "work of separation": "an error in a change of 1.04 J/m², against a bar of 0.45 and 0.54 for predicting no change"}}, "known_limit": "Against measurements of liquid metals on crystals with a gap, this method's works of separation did worse than predicting no change. They are those of ideal, clean faces, and can be many times the measured ones, above all on diamond, SiC and nitrides.", "warnings": ["Nothing tests how far the two crystals would react in time, or whether this interface could be grown. Other faces, endings or oxygen contents can give very different values."], "caution": "Some of these results are doubtful; see the notes after them.", "substrate": {"formula": "Cu2HgSiS4", "space_group": "Pmn2_1", "lattice_lengths_A": [7.58, 6.42, 6.249], "face": "(010)", "cells_in_the_ending": 1, "outer_planes_before_relaxing": "Cu₂S₂, SiS at 0.9 Å, HgS at 1.2 Å", "on_the_relaxed_bare_face": "each element's outermost atom lies at a depth of 0.0 Å for S, 0.8 Å for Cu, 1.0 Å for Si and 1.2 Å for Hg", "hse06_gap_eV": 1.64, "r2scan_rvv10_gap_without_spin_orbit_coupling_eV": 0.74, "spin_orbit_coupling_included": true, "bare_ionisation_energy_eV": 5.91, "bare_electron_affinity_eV": 4.27}, "film": {"formula": "Ra", "space_group": "Im-3m", "lattice_lengths_A": [5.197, 5.197, 5.197], "face": "(111)", "cells_in_the_ending": 1, "outer_planes_before_relaxing": "Ra, Ra at 1.5 Å", "note": "The lattice lengths are the unstrained crystal's, and the bare levels the strained film's.", "bare_work_function_eV": 2.27}, "fit": "2 cells of Ra(111) on 2 of Cu₂HgSiS₄(010), with [10-1] along [100], in 94.7 Å² and 144 atoms; the film is strained by +3.1% and −1.8% in the plane and +0.3% along its normal", "values": {"electron_barrier_eV": 0.98, "hole_barrier_eV": 0.66, "work_of_separation_J_per_m2": 2.02, "shortest_distance_across_A": 2.97, "interface_dipole_eV": -2.98}, "standard_errors": {"electron_barrier_eV": 0.2, "hole_barrier_eV": 0.2, "interface_dipole_eV": 0.2}, "definitions": {"electron_barrier_eV": "The substrate's conduction edge less the Fermi level.", "hole_barrier_eV": "The Fermi level less the substrate's valence edge.", "work_of_separation_J_per_m2": "The energy to part the interface into two relaxed slabs, with the film still strained.", "shortest_distance_across_A": "The shortest distance between an atom of the substrate and one of the film.", "interface_dipole_eV": "How far joining raises the film's levels against the substrate's, from where a common vacuum level puts them.", "standard_errors": "Rough allowances for tied endings, a field in a slab, charge in r²SCAN's bands or a semimetal's gap on the k-mesh. They aren't statistical, and leave out the method's own error."}, "search": ["the learned potential PET-MAD, with D3's dispersion, relaxed 32 placings, and has a work of separation of 2.13 J/m² for this one", "Cu₂HgSiS₄ ends, before relaxing and in one cell of its face, in Cu₂S₂, SiS at 0.9 Å, HgS at 1.2 Å"], "other_endings": [], "bonding": "shortest distance across 2.97 Å (Ra–S, the film's atom first); contacts within 1.17 times their covalent radii and 0.7 Å of both atoms' shortest: Ra–S 23.2 per nm² at 2.97–3.58 Å, Ra–Cu 6.3 per nm² at 3.21–3.68 Å, Ra–Hg 3.2 per nm² at 3.21–3.56 Å", "structure": {"cell_A": [[0.0, 7.58, 0.0], [-12.498, 0.0, 0.0], [0.0, 0.0, 50.4]], "symbols": "S S Cu Cu S Si Hg S S Hg Si S Cu Cu S S S S Cu Cu S Si Hg S S Hg Si S Cu Cu S S S S Cu Cu S Si Hg S S Hg Si S Cu Cu S S S S Cu Cu S Si Hg S S Hg Si S Cu Cu S S S S Cu Cu S Si Hg S S Hg Si S Cu Cu S S S S Cu Cu S Si Hg S S Hg Si S Cu Cu S S S S Cu Cu S Si Hg S S Hg Si S Cu Cu S S S S Cu Cu S Si Hg S S Hg Si S Cu Cu S S Ra Ra Ra Ra Ra Ra Ra Ra Ra Ra Ra Ra Ra Ra Ra Ra", "substrate_atoms": 128, "positions_from_the_learned_potential_A": [[-0.88, 1.7, 7.53], [-0.89, 5.9, 7.53], [-2.95, 1.82, 8.3], [-2.96, 5.77, 8.29], [-4.21, 0.01, 8.17], [-0.08, 0.01, 8.54], [-6.31, 3.81, 8.71], [-3.75, 3.79, 8.93], [-0.52, 0.0, 10.66], [-3.07, 0.0, 10.62], [-3.15, 3.8, 10.99], [-1.02, 3.79, 11.14], [-6.25, 1.87, 11.84], [-6.24, 5.71, 11.84], [-3.97, 2.07, 11.95], [-3.97, 5.52, 11.95], [-0.85, 1.69, 13.98], [-0.85, 5.89, 13.98], [-3.12, 1.91, 14.07], [-3.12, 5.67, 14.07], [-4.14, 0.0, 14.81], [-0.02, 0.0, 15.0], [-6.21, 3.79, 15.19], [-3.67, 3.79, 15.26], [-0.55, 0.0, 17.08], [-3.08, 0.0, 17.15], [-3.15, 3.79, 17.34], [-1.02, 3.79, 17.54], [-6.24, 1.88, 18.27], [-6.24, 5.7, 18.27], [-3.97, 2.1, 18.36], [-3.97, 5.48, 18.36], [-0.85, 1.69, 20.4], [-0.85, 5.89, 20.4], [-3.12, 1.91, 20.49], [-3.12, 5.67, 20.49], [-4.14, 0.0, 21.23], [-0.02, 0.0, 21.42], [-6.21, 3.79, 21.61], [-3.67, 3.79, 21.68], [-0.55, 0.0, 23.5], [-3.08, 0.0, 23.57], [-3.15, 3.79, 23.76], [-1.02, 3.79, 23.95], [-6.24, 1.88, 24.69], [-6.24, 5.7, 24.69], [-3.97, 2.1, 24.78], [-3.97, 5.48, 24.78], [-0.71, 1.81, 26.89], [-0.74, 5.79, 26.91], [-2.84, 1.53, 26.62], [-2.99, 5.61, 26.98], [-4.22, 7.49, 27.23], [-12.47, 7.57, 27.74], [-5.99, 3.78, 28.07], [-3.6, 4.23, 28.81], [-0.49, 0.15, 29.85], [-3.35, 1.11, 29.43], [-3.88, 5.18, 30.79], [-2.01, 5.11, 32.07], [-5.61, 2.06, 30.41], [-4.82, 7.2, 31.09], [-4.92, 3.55, 32.0], [-5.23, 0.08, 33.37], [-7.13, 1.7, 7.53], [-7.13, 5.9, 7.53], [-9.2, 1.82, 8.3], [-9.2, 5.77, 8.29], [-10.46, 0.01, 8.17], [-6.33, 0.01, 8.54], [-0.06, 3.81, 8.71], [-10.0, 3.79, 8.93], [-6.77, 0.0, 10.66], [-9.32, 0.0, 10.62], [-9.4, 3.8, 10.99], [-7.27, 3.79, 11.14], [-12.5, 1.87, 11.84], [-12.49, 5.71, 11.84], [-10.22, 2.07, 11.95], [-10.22, 5.52, 11.95], [-7.1, 1.69, 13.98], [-7.1, 5.89, 13.98], [-9.37, 1.91, 14.07], [-9.37, 5.67, 14.07], [-10.39, 0.0, 14.81], [-6.27, 0.0, 15.0], [-12.46, 3.79, 15.19], [-9.92, 3.79, 15.26], [-6.8, 0.0, 17.08], [-9.33, 0.0, 17.15], [-9.4, 3.79, 17.34], [-7.27, 3.79, 17.54], [-12.49, 1.88, 18.27], [-12.49, 5.7, 18.27], [-10.22, 2.1, 18.36], [-10.22, 5.48, 18.36], [-7.1, 1.69, 20.4], [-7.1, 5.89, 20.4], [-9.37, 1.91, 20.49], [-9.37, 5.67, 20.49], [-10.39, 0.0, 21.23], [-6.27, 0.0, 21.42], [-12.46, 3.79, 21.61], [-9.92, 3.79, 21.68], [-6.8, 0.0, 23.5], [-9.33, 0.0, 23.57], [-9.4, 3.79, 23.76], [-7.27, 3.79, 23.95], [-12.49, 1.88, 24.69], [-12.49, 5.7, 24.69], [-10.22, 2.1, 24.78], [-10.22, 5.48, 24.78], [-7.14, 1.8, 26.81], [-7.14, 5.84, 26.84], [-9.43, 1.94, 26.95], [-9.4, 5.65, 26.94], [-10.33, 7.56, 27.66], [-6.26, 0.03, 27.63], [-0.56, 3.48, 29.22], [-10.27, 3.81, 27.84], [-6.65, 0.12, 29.76], [-9.51, 0.39, 30.25], [-10.03, 3.4, 29.88], [-7.82, 3.42, 30.19], [-11.54, 1.83, 30.7], [-0.28, 5.66, 30.64], [-11.68, 1.58, 33.08], [-10.55, 5.24, 31.04], [-0.75, 4.9, 42.87], [-8.96, 4.87, 41.22], [-10.86, 1.04, 39.8], [-0.29, 4.78, 38.21], [-8.35, 4.69, 36.86], [-10.68, 0.72, 35.73], [-11.91, 4.53, 33.66], [-7.62, 5.74, 32.07], [-7.0, 1.11, 42.87], [-2.72, 1.08, 41.22], [-4.61, 4.83, 39.8], [-6.54, 0.99, 38.21], [-2.33, 1.14, 36.95], [-4.04, 5.15, 34.65], [-7.8, 1.85, 32.86], [-2.25, 1.3, 32.4]], "relaxed_positions_A": [[-0.88, 1.7, 7.53], [-0.89, 5.9, 7.53], [-2.95, 1.82, 8.3], [-2.96, 5.77, 8.29], [-4.21, 0.01, 8.17], [-0.08, 0.01, 8.54], [-6.31, 3.81, 8.71], [-3.75, 3.79, 8.93], [-0.52, 0.0, 10.66], [-3.07, 0.0, 10.62], [-3.15, 3.8, 10.99], [-1.02, 3.79, 11.14], [-6.25, 1.87, 11.84], [-6.24, 5.71, 11.84], [-3.97, 2.07, 11.95], [-3.97, 5.52, 11.95], [-0.85, 1.69, 13.98], [-0.85, 5.89, 13.98], [-3.12, 1.91, 14.07], [-3.12, 5.67, 14.07], [-4.14, 0.0, 14.81], [-0.02, 0.0, 15.0], [-6.21, 3.79, 15.19], [-3.67, 3.79, 15.26], [-0.55, 0.0, 17.08], [-3.08, 0.0, 17.15], [-3.15, 3.79, 17.34], [-1.02, 3.79, 17.54], [-6.24, 1.88, 18.27], [-6.24, 5.7, 18.27], [-3.97, 2.1, 18.36], [-3.97, 5.48, 18.36], [-0.85, 1.69, 20.4], [-0.85, 5.89, 20.4], [-3.12, 1.91, 20.49], [-3.12, 5.67, 20.49], [-4.14, 0.0, 21.23], [-0.02, 0.0, 21.42], [-6.21, 3.79, 21.61], [-3.67, 3.79, 21.68], [-0.55, 0.0, 23.5], [-3.08, 0.0, 23.57], [-3.15, 3.79, 23.76], [-1.02, 3.79, 23.95], [-6.24, 1.88, 24.69], [-6.24, 5.7, 24.69], [-3.97, 2.1, 24.78], [-3.97, 5.48, 24.78], [-0.72, 1.81, 26.87], [-0.79, 5.81, 26.9], [-2.87, 1.55, 26.67], [-3.05, 5.54, 27.07], [-4.22, 7.47, 27.25], [-12.49, 7.57, 27.74], [-5.98, 3.73, 28.06], [-3.59, 4.13, 28.85], [-0.4, 0.14, 29.9], [-3.12, 0.86, 29.44], [-3.87, 5.12, 30.84], [-1.98, 5.0, 32.08], [-5.22, 1.97, 30.47], [-4.69, 7.18, 31.17], [-4.95, 3.53, 32.04], [-5.16, 0.15, 33.42], [-7.13, 1.7, 7.53], [-7.13, 5.9, 7.53], [-9.2, 1.82, 8.3], [-9.2, 5.77, 8.29], [-10.46, 0.01, 8.17], [-6.33, 0.01, 8.54], [-0.06, 3.81, 8.71], [-10.0, 3.79, 8.93], [-6.77, 0.0, 10.66], [-9.32, 0.0, 10.62], [-9.4, 3.8, 10.99], [-7.27, 3.79, 11.14], [-12.5, 1.87, 11.84], [-12.49, 5.71, 11.84], [-10.22, 2.07, 11.95], [-10.22, 5.52, 11.95], [-7.1, 1.69, 13.98], [-7.1, 5.89, 13.98], [-9.37, 1.91, 14.07], [-9.37, 5.67, 14.07], [-10.39, 0.0, 14.81], [-6.27, 0.0, 15.0], [-12.46, 3.79, 15.19], [-9.92, 3.79, 15.26], [-6.8, 0.0, 17.08], [-9.33, 0.0, 17.15], [-9.4, 3.79, 17.34], [-7.27, 3.79, 17.54], [-12.49, 1.88, 18.27], [-12.49, 5.7, 18.27], [-10.22, 2.1, 18.36], [-10.22, 5.48, 18.36], [-7.1, 1.69, 20.4], [-7.1, 5.89, 20.4], [-9.37, 1.91, 20.49], [-9.37, 5.67, 20.49], [-10.39, 0.0, 21.23], [-6.27, 0.0, 21.42], [-12.46, 3.79, 21.61], [-9.92, 3.79, 21.68], [-6.8, 0.0, 23.5], [-9.33, 0.0, 23.57], [-9.4, 3.79, 23.76], [-7.27, 3.79, 23.95], [-12.49, 1.88, 24.69], [-12.49, 5.7, 24.69], [-10.22, 2.1, 24.78], [-10.22, 5.48, 24.78], [-7.14, 1.79, 26.8], [-7.11, 5.85, 26.87], [-9.42, 1.97, 26.96], [-9.35, 5.63, 26.93], [-10.35, 7.56, 27.56], [-6.26, 0.04, 27.69], [-0.52, 3.48, 29.18], [-10.33, 3.84, 27.83], [-6.55, 0.27, 29.83], [-9.55, 0.37, 30.06], [-10.01, 3.5, 29.87], [-7.85, 3.47, 30.11], [-11.47, 1.91, 30.78], [-0.25, 5.63, 30.72], [-11.46, 1.71, 33.09], [-10.52, 5.24, 31.15], [-0.9, 4.95, 43.12], [-9.12, 4.92, 41.47], [-11.02, 1.08, 40.05], [-0.44, 4.83, 38.46], [-8.44, 4.75, 37.1], [-10.78, 0.88, 35.86], [-11.93, 4.71, 33.81], [-7.46, 5.77, 31.95], [-7.15, 1.16, 43.12], [-2.87, 1.13, 41.47], [-4.77, 4.87, 40.05], [-6.69, 1.04, 38.46], [-2.64, 1.1, 37.01], [-4.1, 5.13, 34.66], [-7.9, 1.86, 32.69], [-2.14, 1.49, 32.43]], "largest_force_eV_per_A": 0.065}, "notes_on_the_results": {"warnings": ["The Fermi level has reached r²SCAN's own valence band, whose carriers hold it back, so the barriers are less sure. The edges are read just behind the relaxed atoms.", "The joined cell has rearranged, moving an atom of S in Cu₂HgSiS₄ by 3.4 Å and an atom of Ra in Ra by 2.0 Å, and another search could end elsewhere.", "The crystals have begun to react or mix, and the values include that. These atoms have lost at least half of their shortest bonds to their own crystal, and are bonded to the other: 1 Hg of Cu₂HgSiS₄ (from S to Ra), 2 S of Cu₂HgSiS₄ (from Si to Ra) and 1 S of Cu₂HgSiS₄ (from Cu to Ra).", "In the joined cell, through much of the slab of Ra, some distances between neighbours have changed by about 0.3 Å beyond any strain, so it may no longer have the structure that is named."]}, "run_times": ["structure search with the learned potential PET-MAD and D3 (144 atoms): 344 s on 16 vCPUs (Intel Xeon).", "r²SCAN+rVV10 potentials and edges of a bulk crystal in our DFT code (16 atoms): 8 s on 16 vCPUs (AMD EPYC).", "HSE06 band edges of a bulk crystal in our DFT code (16 atoms): 9 s on 16 vCPUs (AMD EPYC).", "r²SCAN+rVV10 relaxation of a slab in our DFT code, 3 runs (16 to 144 atoms): 246 to 4,551 s each on 16 vCPUs (AMD EPYC, Intel Xeon).", "r²SCAN+rVV10 single point of a slab in our DFT code (144 atoms): 1,912 s on 60 vCPUs (Intel Xeon).", "r²SCAN+rVV10 relaxation of a slab in our DFT code (128 atoms): 130 s on 16 vCPUs (AMD EPYC).", "r²SCAN+rVV10 single point of a slab in our DFT code (128 atoms): 263 s on 16 vCPUs (AMD EPYC).", "r²SCAN+rVV10 single point of a slab in our DFT code (16 atoms): 56 s on 16 vCPUs (AMD EPYC)."]}